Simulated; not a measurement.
{"material": "Pnma Sb₂Se₃(100) on Pnma CaZrO₃(001)", "family": "junctions of semiconductors and insulators", "design": {"substrate": "CaZrO3", "film": "Sb2Se3", "fit": 1}, "method": "One abrupt interface between two stoichiometric slabs in vacuum, at 0 K, with the film strained to the substrate. Indices are on the axes of each space group's standard setting. Each crystal was relaxed beforehand in r²SCAN+rVV10 in VASP. The learned potential PET-MAD ranked its faces and endings, and with D3 chose the arrangement, and but for magnetic metals and some other magnets set the film's thinning and inner displacements and each slab's far face, which DFT holds as they are. r²SCAN+rVV10 in our DFT code (PAW, 480 eV, dipole correction) relaxed up to 6 Å on each side of the interface, and the same atoms of each slab alone, for up to three pairs of endings. The values are those of the pair with the highest work of separation less the cost of its two cuts, which is the potential's less what the bare slabs gain in DFT. Band edges are those of the unstrained bulk crystals in HSE06, plus any spin–orbit shift from r²SCAN in VASP, lined up by the atoms' potentials in each slab's middle, and followed to the interface along any field there.", "check_against_measurements": {"summary": "The valence offsets were compared with published measurements on 103 pairs, whatever face was measured, and the conduction offsets on 40, many of them derived from measured gaps. They were 0.91 and 0.93 eV off (root mean square). Half of the valence offsets were within 0.38 eV, but 19 missed by over 1 eV, and the worst by 3.9 eV. Sorted afterwards, those with a face that is said to be made neutral by a partly filled plane, or with a warning of a field, did no better than predicting no change, and those with a gap of over 6 eV were about 1.2 eV off. The work and the dipole are unchecked. About a fifth of the library was added after this comparison: most of its magnets, ordered alloys and semimetals, every crystal of over 24 atoms, and those with Pr, Nd or a noble gas.", "properties": {"valence offset": {"bar": "missed, with a mean error in a change of 0.92 eV, against a bar of 0.35 and 1.76 for predicting no change", "least_change_taken_as_resolved": "0.95 eV"}, "conduction offset": {"bar": "missed, with a mean error in a change of 0.70 eV, against a bar of 0.35 and 1.42 for predicting no change", "least_change_taken_as_resolved": "0.95 eV"}}}, "warnings": ["Nothing tests how far the two crystals would react in time, or whether this interface could be grown. Other faces, endings or oxygen contents can give very different values."], "substrate": {"formula": "CaZrO3", "space_group": "Pnma", "lattice_lengths_A": [5.766, 7.999, 5.572], "face": "(001)", "cells_in_the_ending": 1, "outer_planes_before_relaxing": "O₂, O at 0.5 Å, Ca₂Zr₂ at 1.1 Å, O at 1.7 Å", "on_the_relaxed_bare_face": "each element's outermost atom lies at a depth of 0.0 Å for O, 0.5 Å for Ca and 0.8 Å for Zr", "hse06_gap_eV": 5.63, "r2scan_rvv10_gap_without_spin_orbit_coupling_eV": 4.57, "spin_orbit_coupling_included": true, "bare_ionisation_energy_eV": 7.06, "bare_electron_affinity_eV": 1.43}, "film": {"formula": "Sb2Se3", "space_group": "Pnma", "lattice_lengths_A": [11.993, 3.991, 11.636], "face": "(100)", "cells_in_the_ending": 1, "outer_planes_before_relaxing": "Se, SbSe at 0.9 Å, SbSe at 2.0 Å, SbSe at 3.0 Å", "on_the_relaxed_bare_face": "each element's outermost atom lies at a depth of 0.0 Å for Se and 0.9 Å for Sb", "note": "The lattice lengths are the unstrained crystal's, and the bare levels the strained film's.", "hse06_gap_eV": 1.34, "r2scan_rvv10_gap_without_spin_orbit_coupling_eV": 1.12, "spin_orbit_coupling_included": true, "bare_ionisation_energy_eV": 5.48, "bare_electron_affinity_eV": 4.14}, "fit": "2 cells of Sb₂Se₃(100) on 2 of CaZrO₃(001), with [010] along [010], in 92.2 Å² and 220 atoms; the film is strained by +0.2% and −0.9% in the plane and +0.6% along its normal", "values": {"valence_offset_eV": 1.94, "conduction_offset_eV": -2.36, "work_of_separation_J_per_m2": 0.51, "shortest_distance_across_A": 2.28, "interface_dipole_eV": 0.35, "alignment": "straddling (type I), with the lower conduction edge in Sb₂Se₃ and the higher valence edge in Sb₂Se₃"}, "standard_errors": {}, "definitions": {"valence_offset_eV": "The film's valence edge less the substrate's.", "conduction_offset_eV": "The film's conduction edge less the substrate's.", "work_of_separation_J_per_m2": "The energy to part the interface into two relaxed slabs, with the film still strained.", "shortest_distance_across_A": "The shortest distance between an atom of the substrate and one of the film.", "interface_dipole_eV": "How far joining raises the film's levels against the substrate's, from where a common vacuum level puts them."}, "search": ["the learned potential PET-MAD, with D3's dispersion, relaxed 32 placings, and has a work of separation of 0.59 J/m² for this one", "CaZrO₃ ends, before relaxing and in one cell of its face, in O₂, O at 0.5 Å, Ca₂Zr₂ at 1.1 Å, O at 1.7 Å", "Sb₂Se₃ ends, before relaxing and in one cell of its face, in Se, SbSe at 0.9 Å, SbSe at 2.0 Å, SbSe at 3.0 Å"], "other_endings": [], "bonding": "shortest distance across 2.28 Å (Sb–O, the film's atom first); contacts within 1.17 times their covalent radii and 0.7 Å of both atoms' shortest: Sb–O 1.1 per nm² at 2.28 Å, Se–Zr 2.2 per nm² at 2.99 Å, Se–Ca 6.5 per nm² at 3.24–3.46 Å", "structure": {"cell_A": [[0.0, 7.999, 0.0], [-11.531, 0.0, 0.0], [0.0, 0.0, 57.6]], "symbols": "O O O Ca Zr Zr Ca O O O O O O Ca Zr Zr Ca O O O O O O Ca Zr Zr Ca O O O O O O Ca Zr Zr Ca O O O O O O Ca Zr Zr Ca O O O O O O Ca Zr Zr Ca O O O O O O Ca Zr Zr Ca O O O O O O Ca Zr Zr Ca O O O O O O Ca Zr Zr Ca O O O O O O Ca Zr Zr Ca O O O O O O Ca Zr Zr Ca O O O O O O Ca Zr Zr Ca O O O O O O Ca Zr Zr Ca O O O O O O Ca Zr Zr Ca O O O Se Sb Se Se Sb Sb Se Se Sb Se Se Sb Se Se Sb Sb Se Se Sb Se Se Sb Se Se Sb Sb Se Se Sb Se Se Sb Se Se Sb Sb Se Se Sb Se Se Sb Se Se Sb Sb Se Se Sb Se Se Sb Se Se Sb Sb Se Se Sb Se Se Sb Se Se Sb Sb Se Se Sb Se Se Sb Se Se Sb Sb Se Se Sb Se", "substrate_atoms": 140, "positions_from_the_learned_potential_A": [[-3.74, 3.94, 7.19], [-3.74, 0.07, 7.19], [-5.99, 6.0, 7.38], [-2.65, 2.0, 7.91], [-5.49, 7.93, 8.02], [-5.49, 4.07, 8.02], [-2.59, 6.0, 7.7], [-0.27, 2.0, 7.98], [-1.67, 4.37, 9.12], [-1.67, 7.63, 9.12], [-4.74, 4.34, 9.82], [-4.74, 7.65, 9.82], [-3.17, 2.0, 10.15], [-0.32, 6.0, 10.74], [-2.84, 0.0, 10.75], [-2.84, 4.0, 10.75], [-5.44, 2.0, 10.91], [-2.64, 6.0, 11.37], [-1.18, 3.51, 11.91], [-1.18, 0.49, 11.91], [-4.03, 3.55, 12.47], [-4.03, 0.45, 12.47], [-5.53, 6.0, 12.97], [-2.58, 2.0, 13.49], [-5.77, 0.0, 13.57], [-5.77, 4.0, 13.57], [-3.18, 6.0, 13.64], [-0.24, 2.0, 14.17], [-1.73, 4.45, 14.67], [-1.73, 7.54, 14.67], [-4.61, 4.45, 15.26], [-4.61, 7.54, 15.26], [-3.12, 2.0, 15.76], [-0.3, 6.0, 16.28], [-2.88, 0.0, 16.36], [-2.88, 4.0, 16.36], [-5.46, 2.0, 16.43], [-2.64, 6.0, 16.95], [-1.15, 3.55, 17.45], [-1.15, 0.45, 17.45], [-4.03, 3.55, 18.04], [-4.03, 0.45, 18.04], [-5.53, 6.0, 18.54], [-2.58, 2.0, 19.07], [-5.77, 0.0, 19.14], [-5.77, 4.0, 19.14], [-3.18, 6.0, 19.22], [-0.24, 2.0, 19.74], [-1.73, 4.45, 20.24], [-1.73, 7.54, 20.24], [-4.59, 4.49, 20.79], [-4.59, 7.51, 20.79], [-3.15, 2.0, 21.32], [-0.3, 6.0, 21.85], [-2.91, 8.0, 21.94], [-2.91, 4.0, 21.94], [-5.44, 2.0, 21.94], [-2.61, 6.0, 22.53], [-1.05, 3.65, 22.84], [-1.05, 0.36, 22.85], [-4.04, 3.64, 23.61], [-4.04, 0.35, 23.61], [-5.49, 6.0, 24.68], [-3.1, 2.0, 24.99], [-5.99, 0.08, 24.65], [-5.99, 3.92, 24.65], [-3.15, 6.0, 24.74], [-0.06, 2.0, 25.22], [-2.01, 4.16, 25.55], [-2.01, 7.84, 25.55], [-9.5, 3.94, 7.19], [-9.5, 0.07, 7.19], [-0.22, 6.0, 7.38], [-8.42, 2.0, 7.91], [-11.25, 7.93, 8.02], [-11.25, 4.07, 8.02], [-8.36, 6.0, 7.7], [-6.04, 2.0, 7.98], [-7.44, 4.37, 9.12], [-7.44, 7.63, 9.12], [-10.5, 4.34, 9.82], [-10.5, 7.65, 9.82], [-8.93, 2.0, 10.15], [-6.08, 6.0, 10.74], [-8.61, 0.0, 10.75], [-8.61, 4.0, 10.75], [-11.21, 2.0, 10.91], [-8.41, 6.0, 11.37], [-6.94, 3.51, 11.91], [-6.94, 0.49, 11.91], [-9.8, 3.55, 12.47], [-9.8, 0.45, 12.47], [-11.29, 6.0, 12.97], [-8.35, 2.0, 13.49], [0.0, 0.0, 13.57], [0.0, 4.0, 13.57], [-8.95, 6.0, 13.64], [-6.0, 2.0, 14.17], [-7.5, 4.45, 14.67], [-7.5, 7.54, 14.67], [-10.38, 4.45, 15.26], [-10.38, 7.54, 15.26], [-8.89, 2.0, 15.76], [-6.07, 6.0, 16.28], [-8.65, 0.0, 16.36], [-8.65, 4.0, 16.36], [-11.23, 2.0, 16.43], [-8.41, 6.0, 16.95], [-6.92, 3.55, 17.45], [-6.92, 0.45, 17.45], [-9.8, 3.55, 18.04], [-9.8, 0.45, 18.04], [-11.29, 6.0, 18.54], [-8.35, 2.0, 19.07], [0.0, 0.0, 19.14], [0.0, 4.0, 19.14], [-8.95, 6.0, 19.22], [-6.0, 2.0, 19.74], [-7.5, 4.45, 20.24], [-7.5, 7.54, 20.24], [-10.34, 4.47, 20.81], [-10.34, 7.52, 20.81], [-8.85, 2.0, 21.35], [-6.1, 6.0, 21.8], [-8.68, 0.0, 21.99], [-8.68, 4.0, 21.99], [-11.19, 2.0, 22.0], [-8.38, 6.0, 22.62], [-6.75, 3.68, 22.84], [-6.75, 0.32, 22.84], [-9.86, 3.56, 23.6], [-9.87, 0.45, 23.59], [-11.3, 6.0, 24.35], [-8.99, 2.0, 25.17], [-0.27, 0.01, 24.64], [-0.27, 3.99, 24.64], [-8.87, 5.99, 24.93], [-5.47, 2.0, 25.3], [-7.73, 4.03, 25.48], [-7.74, 7.96, 25.48], [-4.79, 6.04, 50.41], [-6.47, 0.04, 49.54], [-1.74, 0.04, 49.57], [-8.55, 6.03, 48.39], [-2.98, 6.04, 48.32], [-10.72, 0.04, 47.42], [-5.5, 0.03, 47.16], [-0.65, 6.04, 46.3], [-7.41, 6.04, 46.07], [-9.22, 0.04, 45.24], [-3.45, 6.04, 44.27], [-1.67, 0.05, 43.49], [-6.37, 0.04, 43.28], [-11.26, 6.03, 42.38], [-5.03, 6.04, 42.1], [-8.97, 0.05, 41.38], [-2.72, 0.05, 41.11], [-7.61, 6.04, 40.2], [-0.79, 6.04, 40.0], [-10.53, 0.06, 39.21], [-4.77, 6.05, 38.24], [-6.56, 0.04, 37.46], [-1.85, 0.05, 37.25], [-8.5, 6.05, 36.34], [-3.19, 6.05, 36.06], [-10.78, 0.04, 35.35], [-5.51, 0.04, 35.07], [-0.61, 6.04, 34.17], [-7.43, 6.06, 33.96], [-9.22, 0.04, 33.17], [-3.4, 6.01, 32.22], [-1.53, 0.02, 31.4], [-6.29, 0.02, 31.19], [-11.33, 6.0, 30.33], [-4.71, 6.01, 29.99], [-8.46, 7.99, 29.54], [-2.76, 0.0, 29.05], [-7.52, 6.01, 28.04], [-0.86, 6.01, 27.95], [-10.51, 7.92, 27.29], [-4.79, 2.04, 50.41], [-6.47, 4.04, 49.54], [-1.74, 4.03, 49.57], [-8.55, 2.03, 48.39], [-2.98, 2.04, 48.32], [-10.72, 4.04, 47.42], [-5.5, 4.03, 47.16], [-0.65, 2.04, 46.3], [-7.41, 2.04, 46.07], [-9.22, 4.04, 45.24], [-3.45, 2.04, 44.27], [-1.67, 4.05, 43.49], [-6.37, 4.04, 43.28], [-11.26, 2.03, 42.38], [-5.03, 2.05, 42.1], [-8.97, 4.05, 41.38], [-2.72, 4.05, 41.11], [-7.61, 2.04, 40.2], [-0.79, 2.04, 40.0], [-10.53, 4.06, 39.21], [-4.77, 2.05, 38.24], [-6.56, 4.04, 37.46], [-1.85, 4.05, 37.25], [-8.5, 2.05, 36.34], [-3.19, 2.05, 36.06], [-10.78, 4.04, 35.35], [-5.51, 4.04, 35.07], [-0.61, 2.04, 34.17], [-7.43, 2.06, 33.96], [-9.22, 4.04, 33.17], [-3.43, 2.01, 32.21], [-1.53, 3.97, 31.39], [-6.29, 4.0, 31.19], [-11.31, 2.0, 30.26], [-4.82, 2.01, 30.02], [-8.46, 4.02, 29.54], [-2.76, 4.01, 29.05], [-7.55, 2.01, 28.07], [-0.6, 2.01, 27.72], [-10.51, 4.1, 27.29]], "relaxed_positions_A": [[-3.74, 3.94, 7.19], [-3.74, 0.07, 7.19], [-5.99, 6.0, 7.38], [-2.65, 2.0, 7.91], [-5.49, 7.93, 8.02], [-5.49, 4.07, 8.02], [-2.59, 6.0, 7.7], [-0.27, 2.0, 7.98], [-1.67, 4.37, 9.12], [-1.67, 7.63, 9.12], [-4.74, 4.34, 9.82], [-4.74, 7.65, 9.82], [-3.17, 2.0, 10.15], [-0.32, 6.0, 10.74], [-2.84, 0.0, 10.75], [-2.84, 4.0, 10.75], [-5.44, 2.0, 10.91], [-2.64, 6.0, 11.37], [-1.18, 3.51, 11.91], [-1.18, 0.49, 11.91], [-4.03, 3.55, 12.47], [-4.03, 0.45, 12.47], [-5.53, 6.0, 12.97], [-2.58, 2.0, 13.49], [-5.77, 0.0, 13.57], [-5.77, 4.0, 13.57], [-3.18, 6.0, 13.64], [-0.24, 2.0, 14.17], [-1.73, 4.45, 14.67], [-1.73, 7.54, 14.67], [-4.61, 4.45, 15.26], [-4.61, 7.54, 15.26], [-3.12, 2.0, 15.76], [-0.3, 6.0, 16.28], [-2.88, 0.0, 16.36], [-2.88, 4.0, 16.36], [-5.46, 2.0, 16.43], [-2.64, 6.0, 16.95], [-1.15, 3.55, 17.45], [-1.15, 0.45, 17.45], [-4.03, 3.55, 18.04], [-4.03, 0.45, 18.04], [-5.53, 6.0, 18.54], [-2.58, 2.0, 19.07], [-5.77, 0.0, 19.14], [-5.77, 4.0, 19.14], [-3.18, 6.0, 19.22], [-0.24, 2.0, 19.74], [-1.73, 4.45, 20.24], [-1.73, 7.54, 20.24], [-4.59, 4.49, 20.81], [-4.59, 7.51, 20.81], [-3.15, 2.0, 21.34], [-0.3, 6.0, 21.81], [-2.91, 8.0, 21.93], [-2.91, 4.0, 21.93], [-5.45, 2.0, 21.94], [-2.58, 6.0, 22.53], [-1.05, 3.6, 22.86], [-1.05, 0.4, 22.86], [-4.03, 3.67, 23.62], [-4.03, 0.32, 23.62], [-5.48, 6.0, 24.72], [-3.1, 2.0, 24.95], [-5.97, 0.07, 24.67], [-5.97, 3.93, 24.67], [-3.13, 6.0, 24.74], [-0.01, 2.0, 25.34], [-1.95, 4.14, 25.57], [-1.95, 7.86, 25.57], [-9.5, 3.94, 7.19], [-9.5, 0.07, 7.19], [-0.22, 6.0, 7.38], [-8.42, 2.0, 7.91], [-11.25, 7.93, 8.02], [-11.25, 4.07, 8.02], [-8.36, 6.0, 7.7], [-6.04, 2.0, 7.98], [-7.44, 4.37, 9.12], [-7.44, 7.63, 9.12], [-10.5, 4.34, 9.82], [-10.5, 7.65, 9.82], [-8.93, 2.0, 10.15], [-6.08, 6.0, 10.74], [-8.61, 0.0, 10.75], [-8.61, 4.0, 10.75], [-11.21, 2.0, 10.91], [-8.41, 6.0, 11.37], [-6.94, 3.51, 11.91], [-6.94, 0.49, 11.91], [-9.8, 3.55, 12.47], [-9.8, 0.45, 12.47], [-11.29, 6.0, 12.97], [-8.35, 2.0, 13.49], [0.0, 0.0, 13.57], [0.0, 4.0, 13.57], [-8.95, 6.0, 13.64], [-6.0, 2.0, 14.17], [-7.5, 4.45, 14.67], [-7.5, 7.54, 14.67], [-10.38, 4.45, 15.26], [-10.38, 7.54, 15.26], [-8.89, 2.0, 15.76], [-6.07, 6.0, 16.28], [-8.65, 0.0, 16.36], [-8.65, 4.0, 16.36], [-11.23, 2.0, 16.43], [-8.41, 6.0, 16.95], [-6.92, 3.55, 17.45], [-6.92, 0.45, 17.45], [-9.8, 3.55, 18.04], [-9.8, 0.45, 18.04], [-11.29, 6.0, 18.54], [-8.35, 2.0, 19.07], [0.0, 0.0, 19.14], [0.0, 4.0, 19.14], [-8.95, 6.0, 19.22], [-6.0, 2.0, 19.74], [-7.5, 4.45, 20.24], [-7.5, 7.54, 20.24], [-10.34, 4.46, 20.82], [-10.34, 7.53, 20.82], [-8.83, 2.0, 21.36], [-6.1, 6.0, 21.8], [-8.67, 0.0, 21.99], [-8.67, 4.0, 21.99], [-11.16, 2.0, 21.97], [-8.38, 6.0, 22.63], [-6.74, 3.68, 22.86], [-6.74, 0.32, 22.86], [-9.87, 3.54, 23.6], [-9.87, 0.47, 23.6], [-11.28, 6.0, 24.36], [-8.95, 2.0, 25.17], [-0.23, 0.0, 24.61], [-0.24, 4.0, 24.61], [-8.84, 6.0, 24.94], [-5.45, 2.0, 25.3], [-7.72, 4.03, 25.48], [-7.72, 7.97, 25.48], [-4.79, 6.01, 50.45], [-6.48, 0.02, 49.58], [-1.75, 0.01, 49.62], [-8.56, 6.01, 48.43], [-2.98, 6.01, 48.36], [-10.73, 0.02, 47.46], [-5.5, 0.01, 47.2], [-0.66, 6.01, 46.35], [-7.41, 6.01, 46.11], [-9.23, 0.02, 45.28], [-3.46, 6.01, 44.32], [-1.67, 0.03, 43.53], [-6.38, 0.02, 43.33], [-11.27, 6.01, 42.42], [-5.03, 6.02, 42.14], [-8.97, 0.03, 41.42], [-2.73, 0.03, 41.15], [-7.62, 6.02, 40.25], [-0.8, 6.02, 40.04], [-10.54, 0.04, 39.25], [-4.78, 6.03, 38.28], [-6.57, 0.01, 37.5], [-1.86, 0.03, 37.3], [-8.5, 6.03, 36.38], [-3.2, 6.03, 36.11], [-10.79, 0.02, 35.39], [-5.51, 0.01, 35.12], [-0.62, 6.02, 34.21], [-7.44, 6.04, 34.01], [-9.23, 0.02, 33.22], [-3.41, 6.0, 32.34], [-1.51, 0.05, 31.46], [-6.34, 0.02, 31.27], [-11.34, 6.0, 30.4], [-4.69, 6.0, 30.11], [-8.49, 7.99, 29.55], [-2.78, -0.01, 29.16], [-7.52, 6.0, 28.06], [-0.87, 6.0, 28.03], [-10.5, 7.89, 27.31], [-4.79, 2.01, 50.45], [-6.48, 4.02, 49.58], [-1.75, 4.01, 49.62], [-8.56, 2.01, 48.43], [-2.98, 2.02, 48.36], [-10.73, 4.01, 47.46], [-5.5, 4.01, 47.2], [-0.66, 2.01, 46.35], [-7.41, 2.01, 46.11], [-9.23, 4.01, 45.28], [-3.46, 2.01, 44.32], [-1.67, 4.03, 43.53], [-6.38, 4.02, 43.33], [-11.27, 2.01, 42.42], [-5.03, 2.02, 42.14], [-8.97, 4.03, 41.42], [-2.73, 4.03, 41.15], [-7.62, 2.02, 40.25], [-0.8, 2.02, 40.04], [-10.54, 4.04, 39.25], [-4.78, 2.03, 38.28], [-6.57, 4.01, 37.5], [-1.86, 4.02, 37.3], [-8.5, 2.03, 36.38], [-3.2, 2.03, 36.11], [-10.79, 4.02, 35.39], [-5.51, 4.01, 35.12], [-0.62, 2.02, 34.21], [-7.44, 2.04, 34.01], [-9.23, 4.01, 33.22], [-3.44, 2.0, 32.32], [-1.5, 3.94, 31.46], [-6.34, 3.98, 31.27], [-11.38, 2.0, 30.24], [-4.87, 2.01, 30.16], [-8.49, 4.02, 29.55], [-2.78, 4.02, 29.16], [-7.54, 2.0, 28.09], [-0.6, 2.0, 27.54], [-10.5, 4.11, 27.31]], "largest_force_eV_per_A": 0.043}, "run_times": ["structure search with the learned potential PET-MAD and D3 (220 atoms): 471 s on 16 vCPUs (Intel Xeon).", "r²SCAN+rVV10 potentials and edges of a bulk crystal in our DFT code, 2 runs (20 atoms): 6 to 27 s each on 16 vCPUs (AMD EPYC).", "HSE06 band edges of a bulk crystal in our DFT code (20 atoms): 22 s on 60 vCPUs (AMD EPYC).", "HSE06 band edges of a bulk crystal in our DFT code (20 atoms): 43 s on 16 vCPUs (AMD EPYC).", "r²SCAN+rVV10 relaxation of a slab in our DFT code, 3 runs (80 to 220 atoms): 100 to 1,510 s each on 16 vCPUs (AMD EPYC).", "r²SCAN+rVV10 single point of a slab in our DFT code, 3 runs (80 to 220 atoms): 94 to 731 s each on 16 vCPUs (AMD EPYC)."]}